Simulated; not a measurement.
{"formula": "Ag3Sb3O6(PO4)2", "space_group": "P2_1/c", "property": "orbital make-up of the electronic states", "method": {"name": "r²SCAN, with Löwdin's projections of the states", "program": "our DFT code", "known_error": "In our tests on 61 crystals, our DFT code and VASP agreed within 0.05 eV on a centre and 1 point on a share nine times in ten, but another choice of orbitals often changes a share by 10 to 60% of itself, and typically moves a centre by 0.1 eV, or by 0.3 for an early metal's d and 0.7 for a metal's p."}, "notes": ["Our DFT code projects the states on free atoms' orbitals, made orthogonal by Löwdin's method, and our own script averages over energy, so counts and shares are approximate.", "A shell's centre is the mean energy of the middle 80% of its filled states, over all its element's atoms, and its marks are the means around their 10% and 90% points. Its count includes its share of the bonds, so a formally empty shell has one too.", "What a shell has below the lowest energy that is counted, as in the 2s bands of N, O and F, is left out, so its count can be short.", "Energies are from the valence-band top, and states are counted down to −12 eV, or −17 for Sb 5s. A shell may have gaps between its marks, so its centre is a mean and needn't be a level. Weight in a distant band can pull a mark far out, and the centre too.", "The shares of the highest filled and the lowest empty state are means over any states that are degenerate with them. Those within 0.3 eV can differ, since a flatter band nearby can outweigh that state.", "The rest of the states lies in shells that aren't named, such as most elements' outer s, or in no orbital, as between the atoms. At the lowest empty state it is so large that the named shells are a poor description. Most metals' empty p shells aren't projected on, so their neighbours' counts and shares take in part of that weight.", "These states are calculated without spin–orbit coupling, which would split Sb 5p.", "The remaining notes are on the crystal's structure and ground state.", "r²SCAN puts Cu's and Ag's filled d levels too high, so such a compound's gap is typically 0.8 to 1.5 eV too narrow, and can close."], "values": {"filled_shells": {"Ag 4d": {"electrons_per_atom": 9.9, "centre_eV": -1.07, "lower_mark_eV": -2.9, "upper_mark_eV": -0.3}, "Sb 5s": {"electrons_per_atom": 0.7, "centre_eV": -9.81, "lower_mark_eV": -11.3, "upper_mark_eV": -5.9}, "Sb 5p": {"electrons_per_atom": 1.1, "centre_eV": -6.46, "lower_mark_eV": -9.4, "upper_mark_eV": -3.5}, "P 3p": {"electrons_per_atom": 1.1, "centre_eV": -6.41, "lower_mark_eV": -8.7, "upper_mark_eV": -3.4}, "O 2p": {"electrons_per_atom": 5.1, "centre_eV": -3.89, "lower_mark_eV": -7.8, "upper_mark_eV": -1.5}}, "shares_within_0.3_eV_of_the_valence_band_top_percent": {"Ag 4d": 66, "O 2p": 32, "the rest": 2}, "shares_within_0.3_eV_of_the_conduction_band_bottom_percent": {"Sb 5s": 38, "O 2p": 21, "Ag 4d": 1, "P 3p": 1, "Sb 5p": 1, "the rest": 39}, "shares_of_the_highest_filled_state_percent": {"Ag 4d": 63, "O 2p": 35, "the rest": 1}, "shares_of_the_lowest_empty_state_percent": {"Sb 5s": 38, "O 2p": 18, "Ag 4d": 1, "P 3p": 1, "the rest": 42}}, "structure": {"cell": {"a": 6.328, "b": 7.31, "c": 12.485, "beta": 108.57}, "sites": [["Ag", "2a", 0, 0, 0], ["Ag", "4e", 0.4526, 0.2016, 0.0584], ["Sb", "2c", 0, 0, 0.5], ["Sb", "4e", 0.0248, 0.2361, 0.2531], ["P", "4e", 0.418, 0.7249, 0.1668], ["O", "4e", 0.0371, 0.705, 0.9063], ["O", "4e", 0.072, 0.0104, 0.8021], ["O", "4e", 0.1182, 0.1759, 0.416], ["O", "4e", 0.2995, 0.7305, 0.7558], ["O", "4e", 0.3163, 0.5436, 0.1048], ["O", "4e", 0.3403, 0.1821, 0.26], ["O", "4e", 0.3986, 0.6201, 0.5854]], "relaxed_in": "r²SCAN", "starting_structure": "a guess, made by putting other elements into another crystal's structure, and relaxing or resizing it with learned potentials"}, "ground_state": {"method": "r²SCAN", "program": "our DFT code", "energy_above_hull_meV_per_atom": 0, "magnetic_order": "none"}, "run_times": {"this_property": ["Our DFT code, r²SCAN single point with density of states (44 atoms, 48 k-points, 360-point k-mesh for the density of states): 2.2 min on 16 vCPUs (AMD EPYC)."]}}